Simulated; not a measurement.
{"material": "P3₁21 GeO₂(10-10) on Fd-3m ZnGa₂O₄(111)", "family": "junctions of semiconductors and insulators", "design": {"substrate": "ZnGa2O4", "film": "GeO2 P3_121", "fit": 1}, "method": "One abrupt interface between two stoichiometric slabs in vacuum, at 0 K, with the film strained to the substrate. Indices are on the axes of each space group's standard setting. Each crystal was relaxed beforehand in r²SCAN+rVV10 in VASP. The learned potential PET-MAD ranked its faces and endings, and with D3 chose the arrangement, and but for magnetic metals and some other magnets set the film's thinning and inner displacements and each slab's far face, which DFT holds as they are. r²SCAN+rVV10 in our DFT code (PAW, 480 eV, dipole correction) relaxed up to 6 Å on each side of the interface, and the same atoms of each slab alone, for up to three pairs of endings. The values are those of the pair with the highest work of separation less the cost of its two cuts, which is the potential's less what the bare slabs gain in DFT. That pair's bare film is then compared, by its shape, with a table, made once beforehand, of the substrates that this library's calculations relaxed for the same cut of its face. Here the most like of them lies clearly above the lowest in a cell that tiles this one, of those with no more paired anions. So the film is also started from that lowest slab, strained to fit, and relaxed and run in the same way as the search's. It ends 0.11 J/m² lower, so the work of separation, the film's bare levels and the dipole are that film's. The field that carries the film's band edges to the interface in the joined cell is still fitted with the search's own film. Band edges are those of the unstrained bulk crystals in HSE06, plus any spin–orbit shift, lined up by the atoms' potentials in each slab's middle, and followed to the interface along any field there. The spin–orbit shifts of ZnGa₂O₄ and GeO₂ are from r²SCAN in VASP. For ZnGa₂O₄, VASP's first run ended with a residual of over 0.02 in its density, so the shifts are a second's, which left the kinetic energy's density unmixed.", "check_against_measurements": {"summary": "The valence offsets were compared with published measurements on 103 pairs, whatever face was measured, and the conduction offsets on 40, many of them derived from measured gaps. They were 0.91 and 0.93 eV off (root mean square). Half of the valence offsets were within 0.38 eV, but 19 missed by over 1 eV, and the worst by 3.9 eV. Sorted afterwards, those with a face that is said to be made neutral by a partly filled plane, or with a warning of a field, did no better than predicting no change, and those with a gap of over 6 eV were about 1.2 eV off. The work and the dipole are unchecked. About a fifth of the library was added after this comparison: most of its magnets, ordered alloys and semimetals, every crystal of over 24 atoms, and those with Pr, Nd or a noble gas.", "properties": {"valence offset": {"bar": "missed, with a mean error in a change of 0.92 eV, against a bar of 0.35 and 1.76 for predicting no change", "least_change_taken_as_resolved": "0.95 eV"}, "conduction offset": {"bar": "missed, with a mean error in a change of 0.70 eV, against a bar of 0.35 and 1.42 for predicting no change", "least_change_taken_as_resolved": "0.95 eV"}}}, "known_limit": "Our DFT code often warns that a k-mesh, which is shifted off Γ, lacks the crystal's symmetry. For 107 bulk crystals with that warning, the HSE06 gaps were within 0.1 eV of VASP's. Its effect on the slabs is untested.", "warnings": ["Nothing tests how far the two crystals would react in time, or whether this interface could be grown. Other faces, endings or oxygen contents can give very different values."], "caution": "Some of these results are doubtful; see the notes after them.", "substrate": {"formula": "ZnGa2O4", "space_group": "Fd-3m", "lattice_lengths_A": [8.322, 8.322, 8.322], "face": "(111)", "cells_in_the_ending": 2, "outer_planes_before_relaxing": "Ga, Zn₂ at 0.6 Å, O₈ at 1.3 Å, Ga₆ at 2.4 Å", "on_the_relaxed_bare_face": "each element's outermost atom lies at a depth of 0.0 Å for Ga, 0.7 Å for Zn and 0.8 Å for O", "hse06_gap_eV": 4.41, "r2scan_rvv10_gap_without_spin_orbit_coupling_eV": 3.2, "spin_orbit_coupling_included": true, "bare_ionisation_energy_eV": 6.49, "bare_electron_affinity_eV": 2.07}, "film": {"formula": "GeO2", "space_group": "P3_121", "lattice_lengths_A": [4.927, 4.927, 5.651], "face": "(10-10)", "cells_in_the_ending": 1, "outer_planes_before_relaxing": "O, GeO at 0.5 Å, GeO at 1.2 Å, O at 1.6 Å", "on_the_relaxed_bare_face": "each element's outermost atom lies at a depth of 0.0 Å for O and 0.6 Å for Ge", "note": "The lattice lengths are the unstrained crystal's, and the bare levels the strained film's.", "hse06_gap_eV": 5.43, "r2scan_rvv10_gap_without_spin_orbit_coupling_eV": 4.14, "spin_orbit_coupling_included": true, "bare_ionisation_energy_eV": 9.6, "bare_electron_affinity_eV": 4.17}, "fit": "2 cells of GeO₂(10-10) on 2 of ZnGa₂O₄(111), with [0001] along [1-10], in 60.0 Å² and 202 atoms; the film is strained by +4.1% and +3.4% in the plane and −2.3% along its normal", "values": {"valence_offset_eV": -1.37, "conduction_offset_eV": -0.36, "work_of_separation_J_per_m2": 2.23, "shortest_distance_across_A": 1.76, "interface_dipole_eV": 1.74, "alignment": "staggered (type II), with the lower conduction edge in GeO₂ and the higher valence edge in ZnGa₂O₄"}, "standard_errors": {}, "definitions": {"valence_offset_eV": "The film's valence edge less the substrate's.", "conduction_offset_eV": "The film's conduction edge less the substrate's.", "work_of_separation_J_per_m2": "The energy to part the interface into two relaxed slabs, with the film still strained.", "shortest_distance_across_A": "The shortest distance between an atom of the substrate and one of the film.", "interface_dipole_eV": "How far joining raises the film's levels against the substrate's, from where a common vacuum level puts them."}, "search": ["the learned potential PET-MAD, with D3's dispersion, relaxed 32 placings of 2 pairs of endings, and has a work of separation of 2.46 J/m² for this one, against its own bare slabs", "ZnGa₂O₄(111) is made neutral by a partly filled outer plane, and ends, before relaxing and in 2 cells of its face, in Ga, Zn₂ at 0.6 Å, O₈ at 1.3 Å, Ga₆ at 2.4 Å", "GeO₂ ends, before relaxing and in one cell of its face, in O, GeO at 0.5 Å, GeO at 1.2 Å, O at 1.6 Å", "GeO₂ is chiral, and the search may have laid it in either hand"], "other_endings": ["with GeO₂ ending in O, Ge at 0.4 Å, O at 0.7 Å, O at 1.7 Å, the search's own cells rank 1.00 J/m² behind in the same DFT, and that pair was taken no further"], "bonding": "shortest distance across 1.76 Å (Ge–O, the film's atom first); contacts within 1.17 times their covalent radii and 0.7 Å of both atoms' shortest: Ge–O 3.3 per nm² at 1.76–1.80 Å, O–Ga 3.3 per nm² at 1.80–2.13 Å, O–Zn 5.0 per nm² at 1.96–2.14 Å", "structure": {"cell_A": [[-2.942, 5.096, 0.0], [-8.827, -5.096, 0.0], [0.0, 0.0, 51.84]], "symbols": "Ga Zn Zn O O O O O O O O Ga Ga Ga Ga Ga Ga O O O O O O O O Zn Zn Ga Ga Zn Zn O O O O O O O O Ga Ga Ga Ga Ga Ga O O O O O O O O Zn Zn Ga Ga Zn Zn O O O O O O O O Ga Ga Ga Ga Ga Ga O O O O O O O O Zn Zn Ga Ga Zn Zn O O O O O O O O Ga Ga Ga Ga Ga Ga O O O O O O O O Zn Zn Ga O Ge O O O Ge Ge O O O Ge O O O Ge Ge O O O Ge O O O Ge Ge O O O Ge O O O Ge Ge O O O Ge O O O Ge Ge O O O Ge O O O Ge Ge O O O Ge O O O Ge Ge O O O Ge O O O Ge Ge O O O Ge O O O Ge Ge O O O Ge O O O Ge Ge O O", "substrate_atoms": 112, "positions_from_the_learned_potential_A": [[-5.89, 3.39, 6.73], [-8.92, 1.65, 7.43], [-2.86, 1.74, 7.46], [-7.44, -2.47, 7.75], [-7.25, 2.6, 7.59], [-8.8, -0.12, 7.75], [-4.54, 2.58, 7.58], [-10.18, -2.48, 7.79], [-2.98, -0.13, 7.57], [-0.04, -0.02, 7.88], [-5.85, 0.02, 7.9], [-4.49, -0.83, 8.92], [-4.32, 4.3, 8.95], [-5.91, 1.62, 8.92], [-10.25, -0.83, 8.74], [-7.38, -0.87, 8.72], [-8.79, -3.37, 8.74], [-2.94, -1.69, 9.77], [-8.81, -1.69, 9.88], [-7.22, 0.8, 10.05], [-10.45, 0.76, 10.02], [-5.86, -1.56, 10.05], [-1.37, 0.77, 10.06], [-4.5, 0.8, 10.03], [-2.96, 3.53, 10.06], [-5.93, -3.42, 10.68], [-2.9, 1.72, 10.72], [-8.79, -5.08, 11.26], [-5.92, -0.02, 11.28], [-5.88, 3.4, 11.86], [-8.84, -1.7, 11.81], [-4.55, -0.77, 12.53], [-1.34, -0.77, 12.53], [-5.88, 1.54, 12.53], [-10.43, -0.77, 12.53], [-7.22, -0.77, 12.53], [-8.83, -3.55, 12.53], [-8.83, 1.7, 12.64], [-2.94, 1.7, 12.64], [-1.47, 0.85, 13.68], [-7.36, -4.25, 13.68], [-2.94, 3.4, 13.68], [-7.36, 0.85, 13.68], [-4.41, 0.85, 13.68], [-5.88, -1.7, 13.68], [-8.83, -5.1, 14.72], [-5.88, 0.0, 14.72], [-4.28, 2.47, 14.83], [-4.55, -2.63, 14.83], [-2.94, 0.16, 14.83], [-7.22, -2.63, 14.83], [-1.61, 2.47, 14.83], [-8.83, 0.16, 14.83], [-5.88, 3.4, 15.48], [-8.83, -1.7, 15.48], [-5.88, -3.4, 16.08], [-2.94, 1.7, 16.08], [-8.83, -5.1, 16.68], [-5.88, 0.0, 16.68], [-1.61, 0.93, 17.34], [-7.22, -4.17, 17.34], [-2.94, 3.24, 17.34], [-7.49, 0.93, 17.34], [-4.28, 0.93, 17.34], [-5.88, -1.85, 17.34], [-5.88, 3.4, 17.45], [-8.83, -1.7, 17.45], [-7.36, -2.55, 18.49], [-4.41, -2.55, 18.49], [-8.83, 0.0, 18.49], [-4.41, 2.55, 18.49], [-1.47, 2.55, 18.49], [-2.94, -0.0, 18.49], [-5.88, -3.4, 19.52], [-2.94, 1.7, 19.52], [-10.16, -0.93, 19.63], [-1.61, -0.93, 19.63], [-8.83, -3.24, 19.63], [-4.28, -0.93, 19.63], [-7.49, -0.93, 19.63], [-5.88, 1.85, 19.63], [-11.76, -0.0, 20.34], [-5.88, 0.0, 20.29], [-5.88, 3.39, 20.88], [-8.85, -1.69, 20.9], [-5.93, -3.38, 21.46], [-2.96, 1.69, 21.48], [-7.53, -2.48, 22.17], [-7.24, 2.6, 22.08], [-8.88, -0.11, 22.15], [-4.53, 2.64, 22.14], [-10.21, -2.45, 22.11], [-2.95, -0.15, 22.08], [-11.72, -0.01, 22.36], [-5.87, 0.01, 22.25], [-4.41, -0.87, 23.21], [-1.53, -0.83, 23.34], [-5.85, 1.72, 23.28], [-10.37, -0.92, 23.34], [-7.42, -0.83, 23.26], [-8.94, -3.33, 23.38], [-3.0, -1.71, 24.22], [-8.91, -1.59, 24.28], [-7.16, 0.77, 24.37], [-7.63, -4.03, 24.72], [-5.9, -1.55, 24.37], [-1.41, 0.8, 24.32], [-4.58, 0.69, 24.54], [-3.03, 3.48, 24.58], [-8.71, 1.7, 24.72], [-2.87, 0.92, 25.43], [-5.84, -0.15, 25.64], [-6.62, -2.24, 45.11], [-3.46, 1.2, 44.24], [-8.49, 0.06, 45.09], [-4.69, -0.01, 43.92], [-7.17, 2.21, 43.79], [-8.73, 1.57, 44.23], [-4.07, -1.36, 42.95], [-6.75, -3.73, 42.76], [-7.41, -0.71, 42.69], [-4.88, -1.29, 41.41], [-6.49, -0.62, 41.22], [-6.5, 1.1, 40.9], [-7.2, -1.58, 39.94], [-9.51, 0.67, 39.65], [-6.21, 1.9, 39.37], [-6.43, -2.81, 38.97], [-4.73, -2.51, 38.69], [-5.53, 0.6, 38.4], [-7.25, -2.66, 37.43], [-4.38, 0.66, 37.09], [-8.69, -0.17, 36.74], [-5.0, -0.31, 35.77], [-7.31, 1.95, 35.48], [-8.41, 0.62, 35.2], [-4.22, -1.54, 34.8], [-6.93, -3.78, 34.52], [-7.73, -0.68, 34.23], [-5.05, -1.39, 33.26], [-6.58, -0.61, 32.92], [-6.49, 1.11, 32.57], [-7.2, -1.58, 31.61], [-9.51, 0.67, 31.32], [-6.21, 1.9, 31.03], [-6.43, -2.82, 30.66], [-4.74, -2.53, 30.32], [-5.53, 0.76, 29.84], [-7.3, -2.69, 29.16], [-4.43, 1.28, 28.48], [-8.6, -0.01, 28.89], [-4.59, -0.24, 27.37], [-6.6, 2.11, 27.46], [-7.87, 0.88, 27.58], [-3.1, -1.28, 27.84], [-6.23, -3.36, 26.75], [-7.2, -0.48, 26.77], [-2.21, 0.31, 45.11], [-7.87, -1.35, 44.24], [-4.08, 2.6, 45.09], [-9.1, -2.56, 43.92], [-2.76, 4.76, 43.79], [-4.31, 4.11, 44.23], [-8.48, -3.91, 42.95], [-2.34, -1.19, 42.76], [-3.0, 1.84, 42.69], [-9.29, -3.84, 41.41], [-2.08, 1.93, 41.22], [-10.91, -1.45, 40.9], [-2.79, 0.97, 39.94], [-5.1, 3.22, 39.65], [-10.62, -0.65, 39.37], [-2.01, -0.27, 38.97], [-0.31, 0.04, 38.69], [-9.94, -1.95, 38.4], [-2.84, -0.11, 37.43], [-8.79, -1.89, 37.09], [-4.28, 2.38, 36.74], [-9.41, -2.85, 35.77], [-2.89, 4.49, 35.48], [-4.0, 3.17, 35.2], [-8.63, -4.09, 34.8], [-2.52, -1.24, 34.52], [-3.32, 1.87, 34.23], [-9.46, -3.93, 33.26], [-2.17, 1.93, 32.92], [-10.9, -1.44, 32.57], [-2.79, 0.97, 31.61], [-5.1, 3.22, 31.32], [-10.62, -0.65, 31.03], [-2.01, -0.27, 30.64], [-0.32, 0.07, 30.39], [-10.05, -1.93, 29.93], [-2.97, 0.13, 29.12], [-8.74, -1.78, 28.74], [-4.69, 3.05, 28.8], [-9.08, -2.66, 27.22], [-11.15, -0.32, 27.11], [-3.41, 3.67, 26.29], [-7.94, -3.79, 26.48], [-2.07, -0.69, 26.53], [-3.37, 2.02, 26.96]], "relaxed_positions_A": [[-5.89, 3.39, 6.73], [-8.92, 1.65, 7.43], [-2.86, 1.74, 7.46], [-7.44, -2.47, 7.75], [-7.25, 2.6, 7.59], [-8.8, -0.12, 7.75], [-4.54, 2.58, 7.58], [-10.18, -2.48, 7.79], [-2.98, -0.13, 7.57], [-0.04, -0.02, 7.88], [-5.85, 0.02, 7.9], [-4.49, -0.83, 8.92], [-4.32, 4.3, 8.95], [-5.91, 1.62, 8.92], [-10.25, -0.83, 8.74], [-7.38, -0.87, 8.72], [-8.79, -3.37, 8.74], [-2.94, -1.69, 9.77], [-8.81, -1.69, 9.88], [-7.22, 0.8, 10.05], [-10.45, 0.76, 10.02], [-5.86, -1.56, 10.05], [-1.37, 0.77, 10.06], [-4.5, 0.8, 10.03], [-2.96, 3.53, 10.06], [-5.93, -3.42, 10.68], [-2.9, 1.72, 10.72], [-8.79, -5.08, 11.26], [-5.92, -0.02, 11.28], [-5.88, 3.4, 11.86], [-8.84, -1.7, 11.81], [-4.55, -0.77, 12.53], [-1.34, -0.77, 12.53], [-5.88, 1.54, 12.53], [-10.43, -0.77, 12.53], [-7.22, -0.77, 12.53], [-8.83, -3.55, 12.53], [-8.83, 1.7, 12.64], [-2.94, 1.7, 12.64], [-1.47, 0.85, 13.68], [-7.36, -4.25, 13.68], [-2.94, 3.4, 13.68], [-7.36, 0.85, 13.68], [-4.41, 0.85, 13.68], [-5.88, -1.7, 13.68], [-8.83, -5.1, 14.72], [-5.88, 0.0, 14.72], [-4.28, 2.47, 14.83], [-4.55, -2.63, 14.83], [-2.94, 0.16, 14.83], [-7.22, -2.63, 14.83], [-1.61, 2.47, 14.83], [-8.83, 0.16, 14.83], [-5.88, 3.4, 15.48], [-8.83, -1.7, 15.48], [-5.88, -3.4, 16.08], [-2.94, 1.7, 16.08], [-8.83, -5.1, 16.68], [-5.88, 0.0, 16.68], [-1.61, 0.93, 17.34], [-7.22, -4.17, 17.34], [-2.94, 3.24, 17.34], [-7.49, 0.93, 17.34], [-4.28, 0.93, 17.34], [-5.88, -1.85, 17.34], [-5.88, 3.4, 17.45], [-8.83, -1.7, 17.45], [-7.36, -2.55, 18.49], [-4.41, -2.55, 18.49], [-8.83, 0.0, 18.49], [-4.41, 2.55, 18.49], [-1.47, 2.55, 18.49], [-2.94, 0.0, 18.49], [-5.88, -3.4, 19.52], [-2.94, 1.7, 19.52], [-10.16, -0.93, 19.63], [-1.61, -0.93, 19.63], [-8.83, -3.24, 19.63], [-4.28, -0.93, 19.63], [-7.49, -0.93, 19.63], [-5.88, 1.85, 19.63], [-11.77, -0.0, 20.33], [-5.88, 0.0, 20.28], [-5.88, 3.39, 20.88], [-8.85, -1.69, 20.89], [-5.92, -3.38, 21.46], [-2.96, 1.69, 21.47], [-7.53, -2.48, 22.16], [-7.24, 2.6, 22.09], [-8.88, -0.12, 22.15], [-4.53, 2.64, 22.14], [-10.2, -2.46, 22.12], [-2.95, -0.16, 22.09], [-11.72, -0.02, 22.37], [-5.87, 0.0, 22.25], [-4.4, -0.88, 23.21], [-1.52, -0.84, 23.34], [-5.84, 1.72, 23.28], [-10.36, -0.92, 23.35], [-7.42, -0.84, 23.26], [-8.94, -3.34, 23.36], [-2.99, -1.71, 24.23], [-8.9, -1.61, 24.29], [-7.15, 0.76, 24.37], [-7.62, -4.05, 24.69], [-5.89, -1.56, 24.37], [-1.38, 0.78, 24.34], [-4.57, 0.69, 24.53], [-3.02, 3.44, 24.58], [-8.71, 1.69, 24.67], [-2.86, 0.96, 25.41], [-5.84, -0.16, 25.63], [-6.6, -2.22, 45.09], [-3.44, 1.22, 44.22], [-8.47, 0.08, 45.07], [-4.67, 0.01, 43.9], [-7.15, 2.23, 43.77], [-8.7, 1.59, 44.2], [-4.04, -1.34, 42.93], [-6.73, -3.71, 42.74], [-7.39, -0.69, 42.66], [-4.86, -1.27, 41.39], [-6.47, -0.6, 41.2], [-6.48, 1.12, 40.87], [-7.18, -1.56, 39.92], [-9.49, 0.69, 39.63], [-6.19, 1.92, 39.35], [-6.41, -2.79, 38.94], [-4.71, -2.49, 38.66], [-5.51, 0.62, 38.38], [-7.23, -2.64, 37.41], [-4.36, 0.68, 37.06], [-8.67, -0.15, 36.72], [-4.98, -0.29, 35.75], [-7.29, 1.97, 35.46], [-8.39, 0.64, 35.18], [-4.2, -1.52, 34.78], [-6.91, -3.76, 34.49], [-7.71, -0.66, 34.21], [-5.02, -1.37, 33.24], [-6.56, -0.59, 32.9], [-6.47, 1.13, 32.55], [-7.18, -1.56, 31.58], [-9.49, 0.69, 31.29], [-6.19, 1.92, 31.01], [-6.42, -2.8, 30.63], [-4.72, -2.5, 30.31], [-5.5, 0.77, 29.84], [-7.29, -2.66, 29.14], [-4.42, 1.29, 28.46], [-8.61, 0.0, 28.86], [-4.6, -0.23, 27.37], [-6.61, 2.11, 27.46], [-7.88, 0.89, 27.54], [-3.11, -1.28, 27.83], [-6.24, -3.34, 26.71], [-7.2, -0.48, 26.77], [-2.19, 0.33, 45.09], [-7.85, -1.33, 44.22], [-4.06, 2.62, 45.07], [-9.08, -2.54, 43.9], [-2.74, 4.78, 43.77], [-4.29, 4.13, 44.2], [-8.46, -3.89, 42.93], [-2.32, -1.17, 42.74], [-2.98, 1.86, 42.66], [-9.27, -3.82, 41.39], [-2.06, 1.95, 41.2], [-10.89, -1.43, 40.87], [-2.77, 0.99, 39.92], [-5.08, 3.24, 39.63], [-10.6, -0.63, 39.35], [-1.99, -0.25, 38.94], [-0.29, 0.06, 38.66], [-9.92, -1.93, 38.38], [-2.82, -0.09, 37.41], [-8.77, -1.87, 37.06], [-4.26, 2.4, 36.72], [-9.39, -2.83, 35.75], [-2.87, 4.51, 35.46], [-3.98, 3.19, 35.18], [-8.61, -4.07, 34.78], [-2.5, -1.22, 34.49], [-3.3, 1.89, 34.21], [-9.44, -3.91, 33.24], [-2.15, 1.95, 32.9], [-10.88, -1.42, 32.55], [-2.77, 0.99, 31.58], [-5.08, 3.24, 31.29], [-10.6, -0.63, 31.01], [-2.0, -0.25, 30.6], [-0.3, 0.09, 30.37], [-10.02, -1.91, 29.92], [-2.95, 0.15, 29.1], [-8.74, -1.77, 28.71], [-4.71, 3.05, 28.79], [-9.08, -2.67, 27.21], [-11.14, -0.31, 27.1], [-3.41, 3.68, 26.28], [-7.95, -3.79, 26.44], [-2.08, -0.69, 26.52], [-3.36, 2.03, 26.97]], "largest_force_eV_per_A": 0.055}, "notes_on_the_results": {"warnings": ["Alone, the slab of ZnGa₂O₄ carries a field, by which its bare levels were moved 0.12 eV.", "Alone, the slab of ZnGa₂O₄ has states deep in its gap, as a face that isn't fully reconstructed does. Its bare levels, the dipole and the work may therefore be far from a real surface's, and so may the line-up where the crystals hardly bond.", "The joined cell has rearranged, moving an atom of Ge in GeO₂ by 1.8 Å, and another search could end elsewhere.", "Alone, the slab of GeO₂ has rearranged, moving an atom of O by 2.2 Å. Its bare levels are that slab's, and the work is measured against it.", "The joined cell is the search's own, and wasn't started again from the lower bare film, so it may not be the lowest. A lower one would have a higher work, and could have another line-up and dipole.", "The comparison with measurements had each search's own bare slabs and joined cell, so it doesn't test a work that is found this way."]}, "run_times": ["structure search with the learned potential PET-MAD and D3 (202 atoms): 857 s on 16 vCPUs (AMD EPYC).", "r²SCAN+rVV10 potentials and edges of a bulk crystal in our DFT code, 2 runs (9 to 14 atoms): 4 s each on 16 vCPUs (AMD EPYC).", "HSE06 band edges of a bulk crystal in our DFT code, 2 runs (9 to 14 atoms): 9 to 18 s each on 16 vCPUs (AMD EPYC, Intel Xeon).", "r²SCAN+rVV10 relaxation of a slab in our DFT code, 5 runs (90 to 202 atoms): 40 to 1,271 s each on 16 vCPUs (AMD EPYC, Intel Xeon).", "r²SCAN+rVV10 single point of a slab in our DFT code, 5 runs (90 to 202 atoms): 26 to 270 s each on 16 vCPUs (AMD EPYC).", "r²SCAN+rVV10 relaxation of the film that starts from the table's slab in our DFT code (90 atoms): 342 s on 16 vCPUs (Intel Xeon).", "r²SCAN+rVV10 single point of the film that starts from the table's slab in our DFT code (90 atoms): 56 s on 16 vCPUs (Intel Xeon).", "HSE06 band edges of ZnGa₂O₄, at listed points and over the zone, in our DFT code (14 atoms): 19 s on 16 vCPUs (AMD EPYC).", "HSE06 band edges of GeO₂, at listed points and over the zone, in our DFT code (9 atoms): 12 s on 16 vCPUs (Intel Xeon)."]}